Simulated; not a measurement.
{"material": "P6/mmm YSi₂(11-20) on I-42d AgInS₂(101)", "family": "metals on semiconductors and insulators", "design": {"substrate": "AgInS2", "film": "YSi2 P6/mmm", "fit": 1}, "method": "One abrupt interface between two stoichiometric slabs in vacuum, at 0 K, with the film strained to the substrate. Indices are on the axes of each space group's standard setting. Each crystal was relaxed beforehand in r²SCAN+rVV10 in VASP. The learned potential PET-MAD ranked its faces and endings, and with D3 chose the arrangement, and but for magnetic metals and some other magnets set the film's thinning and inner displacements and each slab's far face, which DFT holds as they are. r²SCAN+rVV10 in our DFT code (PAW, 480 eV, dipole correction) relaxed up to 6 Å on each side of the interface, and the same atoms of each slab alone, for up to three pairs of endings. The values are those of the pair with the highest work of separation less the cost of its two cuts, which is the potential's less what the bare slabs gain in DFT. Band edges are those of the unstrained bulk crystals in HSE06, plus any spin–orbit shift from r²SCAN in VASP, lined up by the atoms' potentials in each slab's middle, and followed to the interface along any field there.", "check_against_measurements": {"summary": "The barriers were compared with published measurements on 249 pairs, whatever face was measured and with a pair's two barriers related by its measured gap, and were 0.45 eV off for electrons and 0.53 for holes (root mean square), with the largest misses on wide gaps. Their differences between two substrates under one metal beat predicting none, though for electrons only narrowly without the gaps of over 5 eV, but those between two metals on one substrate didn't: they were 0.44 eV off against 0.38, though 70% of those measured at 0.2 eV or more had the right sign. The works were compared with those of 62 pairs, mostly from liquid drops on ceramics or glass and then raised by 28% (the median by which the solid metals' calculated surface energies exceed their liquids' measured surface tensions), and were 0.76 J/m² too high on average, most of all on nitrides, SiC and diamond, and their differences were worse than predicting none (1.04 against 0.54 J/m²). The dipole is unchecked. Where two metals' barriers were calculated to differ by 0.65 eV or more, the measured difference was typically a third of that, so a ranking of metals is the calculation's, and may not hold in real contacts. The 25 electron barriers that were calculated at 0.6 eV or less, with 1.5 eV or more for holes, were 0.5 eV too low on average. About a fifth of the library was added after this comparison: most of its magnets, ordered alloys and semimetals, every crystal of over 24 atoms, and those with Pr, Nd or a noble gas. Eleven electron barriers with those metals, seven of them Cr's, were then 0.77 eV off, or 0.43 without Cr on BN, which was 2.2 eV too low. Three more were stopped unfinished.", "properties": {"electron barrier": {"bar": "missed, with an error in a change of substrate of 0.63 eV, against a bar of 0.40 and 1.31 for predicting no change", "least_change_taken_as_resolved": "0.65 eV"}, "hole barrier": {"bar": "missed, with an error in a change of substrate of 0.80 eV, against a bar of 0.40 and 1.71 for predicting no change", "least_change_taken_as_resolved": "0.8 eV"}}, "failed": {"a barrier's change between two metals on one substrate": "an error of 0.44 eV, against a bar of 0.40 and 0.38 for predicting no change", "work of separation": "an error in a change of 1.04 J/m², against a bar of 0.45 and 0.54 for predicting no change"}}, "known_limit": "Against measurements of liquid metals on crystals with a gap, this method's works of separation did worse than predicting no change. They are those of ideal, clean faces, and can be many times the measured ones, above all on diamond, SiC and nitrides. Our DFT code often warns that a k-mesh, which is shifted off Γ, lacks the crystal's symmetry. For 107 bulk crystals with that warning, the HSE06 gaps were within 0.1 eV of VASP's. Its effect on the slabs is untested.", "warnings": ["Nothing tests how far the two crystals would react in time, or whether this interface could be grown. Other faces, endings or oxygen contents can give very different values."], "caution": "Some of these results are doubtful; see the notes after them.", "substrate": {"formula": "AgInS2", "space_group": "I-42d", "lattice_lengths_A": [5.877, 5.877, 11.228], "face": "(101)", "cells_in_the_ending": 1, "outer_planes_before_relaxing": "Ag, S at 0.7 Å, Ag at 1.3 Å, S at 2.0 Å", "on_the_relaxed_bare_face": "each element's outermost atom lies at a depth of 0.0 Å for S, 0.6 Å for Ag and 2.1 Å for In", "hse06_gap_eV": 1.45, "r2scan_rvv10_gap_without_spin_orbit_coupling_eV": 0.78, "spin_orbit_coupling_included": true, "bare_ionisation_energy_eV": 6.26, "bare_electron_affinity_eV": 4.8}, "film": {"formula": "YSi2", "space_group": "P6/mmm", "lattice_lengths_A": [4.067, 4.067, 3.975], "face": "(11-20)", "cells_in_the_ending": 1, "outer_planes_before_relaxing": "YSi₂, YSi₂ at 2.0 Å", "on_the_relaxed_bare_face": "each element's outermost atom lies at a depth of 0.0 Å for Si and 0.2 Å for Y", "note": "The lattice lengths are the unstrained crystal's, and the bare levels the strained film's.", "bare_work_function_eV": 3.79}, "fit": "4 cells of YSi₂(11-20) on 3 of AgInS₂(101), with [1-100] along [11-1], in 111.7 Å² and 192 atoms; the film is strained by +1.4% and −1.7% in the plane and +0.6% along its normal", "values": {"electron_barrier_eV": 0.0, "hole_barrier_eV": 1.45, "work_of_separation_J_per_m2": 0.91, "shortest_distance_across_A": 2.3, "interface_dipole_eV": -1.02}, "standard_errors": {"electron_barrier_eV": 0.2, "hole_barrier_eV": 0.2, "interface_dipole_eV": 0.2}, "definitions": {"electron_barrier_eV": "The substrate's conduction edge less the Fermi level.", "hole_barrier_eV": "The Fermi level less the substrate's valence edge.", "work_of_separation_J_per_m2": "The energy to part the interface into two relaxed slabs, with the film still strained.", "shortest_distance_across_A": "The shortest distance between an atom of the substrate and one of the film.", "interface_dipole_eV": "How far joining raises the film's levels against the substrate's, from where a common vacuum level puts them.", "standard_errors": "Rough allowances for tied endings, a field in a slab, charge in r²SCAN's bands or a semimetal's gap on the k-mesh. They aren't statistical, and leave out the method's own error."}, "search": ["the learned potential PET-MAD, with D3's dispersion, relaxed 32 placings of 2 pairs of endings, and has a work of separation of 0.98 J/m² for this one", "AgInS₂ ends, before relaxing and in one cell of its face, in Ag, S at 0.7 Å, Ag at 1.3 Å, S at 2.0 Å", "YSi₂ ends, before relaxing and in one cell of its face, in YSi₂, YSi₂ at 2.0 Å"], "other_endings": ["in the same DFT with AgInS₂ ending in S, In at 0.6 Å, S at 1.2 Å, In at 1.9 Å, which ranks 0.15 J/m² behind: electron barrier 0.57 eV, hole barrier 0.88 eV, dipole −1.75 eV and work of separation 0.76 J/m², with a bare ionisation energy of 6.42 eV for AgInS₂ and Si–S nearest across (its joined cell's furthest atom, of S, moved 0.82 Å)"], "bonding": "shortest distance across 2.30 Å (Si–S, the film's atom first); contacts within 1.17 times their covalent radii and 0.7 Å of both atoms' shortest: Si–S 0.9 per nm² at 2.30 Å, Si–Ag 9.0 per nm² at 2.38–2.63 Å, Y–S 2.7 per nm² at 2.67–2.87 Å, Y–Ag 2.7 per nm² at 3.03–3.15 Å", "structure": {"cell_A": [[-2.938, 6.336, 0.0], [-14.692, -6.336, 0.0], [0.0, 0.0, 50.4]], "symbols": "S In S In S Ag S Ag S In S In S Ag S Ag S In S In S Ag S Ag S In S In S Ag S Ag S In S In S Ag S Ag S In S In S Ag S Ag S In S In S Ag S Ag S In S In S Ag S Ag S In S In S Ag S Ag S In S In S Ag S Ag S In S In S Ag S Ag S In S In S Ag S Ag S In S In S Ag S Ag S In S In S Ag S Ag S In S In S Ag S Ag Y Si Si Y Si Si Y Si Si Y Si Si Y Si Si Y Si Si Y Si Si Y Si Si Y Si Si Y Si Si Y Si Si Y Si Si Y Si Si Y Si Si Y Si Si Y Si Si Y Si Si Y Si Si Y Si Si Y Si Si Y Si Si Y Si Si Y Si Si Y Si Si", "substrate_atoms": 120, "positions_from_the_learned_potential_A": [[-4.53, 4.84, 6.77], [-8.44, 0.31, 7.97], [-7.34, 2.44, 7.68], [-5.87, -2.1, 8.49], [-4.57, -0.1, 9.28], [-6.08, 1.95, 9.79], [-4.31, 3.68, 10.51], [-2.92, -0.75, 11.12], [-7.35, 1.24, 11.88], [-8.82, 3.13, 12.47], [-4.47, -1.28, 13.12], [-5.88, 0.65, 13.78], [-10.28, 2.54, 14.37], [-5.88, 4.5, 15.08], [-7.29, 0.09, 15.73], [-8.82, 2.01, 16.38], [-7.35, 3.96, 17.08], [-5.88, -0.48, 17.68], [-10.34, 1.45, 18.33], [-5.88, 3.37, 18.98], [-4.41, 5.27, 19.58], [-8.82, 0.89, 20.28], [-7.29, 2.81, 20.93], [-5.88, -1.6, 21.59], [-10.28, 0.35, 22.29], [-5.88, 2.25, 22.89], [-4.47, 4.17, 23.54], [-2.94, -0.24, 24.19], [-7.35, 1.66, 24.79], [-8.82, 3.61, 25.49], [-4.35, -0.8, 26.14], [-6.15, 0.92, 26.92], [-10.36, 3.01, 27.39], [-5.75, 4.84, 27.95], [-7.5, 0.4, 29.02], [-8.78, 2.52, 29.22], [-7.21, 4.32, 29.89], [-12.25, 0.75, 31.09], [-10.33, 3.06, 31.05], [-5.8, 3.27, 31.76], [-13.35, -1.5, 6.77], [-2.56, 0.31, 7.97], [-1.46, 2.44, 7.68], [-2.93, 4.23, 8.49], [-16.32, -0.1, 9.28], [-14.89, -4.38, 9.79], [-13.13, -2.66, 10.51], [-14.67, -0.75, 11.12], [-1.47, 1.24, 11.88], [-2.94, 3.13, 12.47], [-16.22, -1.28, 13.12], [-14.69, -5.69, 13.78], [-4.41, 2.54, 14.37], [-14.69, -1.84, 15.08], [-1.41, 0.09, 15.73], [-2.94, 2.01, 16.38], [-16.16, -2.37, 17.08], [-2.94, 5.86, 17.68], [-4.47, 1.45, 18.33], [-14.69, -2.96, 18.98], [-13.22, -1.07, 19.58], [-2.94, 0.89, 20.28], [-1.41, 2.81, 20.93], [-2.94, 4.74, 21.59], [-4.41, 0.35, 22.29], [-14.69, -4.09, 22.89], [-13.28, -2.16, 23.54], [-14.69, -0.24, 24.19], [-1.47, 1.66, 24.79], [-2.94, 3.61, 25.49], [-16.1, -0.8, 26.14], [-14.75, -5.28, 26.76], [-4.43, 2.83, 27.38], [-14.75, -1.28, 28.15], [-1.34, 0.3, 28.84], [-2.86, 2.24, 29.21], [-16.3, -2.1, 29.94], [-6.36, -0.66, 31.16], [-4.2, 1.38, 31.11], [-16.13, -2.4, 32.48], [-7.47, -1.5, 6.77], [-14.32, 0.31, 7.97], [-10.28, -3.89, 7.68], [-11.74, -2.1, 8.49], [-10.44, -0.1, 9.28], [-11.96, 1.95, 9.79], [-7.25, -2.66, 10.51], [-8.8, -0.75, 11.12], [-13.22, 1.24, 11.88], [-11.75, -3.2, 12.47], [-10.34, -1.28, 13.12], [-11.75, 0.65, 13.78], [-13.22, -3.79, 14.37], [-8.82, -1.84, 15.08], [-13.16, 0.09, 15.73], [-11.75, -4.33, 16.38], [-10.28, -2.37, 17.08], [-11.75, -0.48, 17.68], [-13.28, -4.89, 18.33], [-8.82, -2.96, 18.98], [-7.35, -1.07, 19.58], [-14.69, 0.89, 20.28], [-10.22, -3.53, 20.93], [-11.75, -1.6, 21.59], [-16.16, 0.35, 22.29], [-11.75, 2.25, 22.89], [-7.41, -2.16, 23.54], [-8.82, -0.24, 24.19], [-13.22, 1.66, 24.79], [-11.75, -2.73, 25.49], [-10.22, -0.8, 26.14], [-11.87, 0.98, 26.82], [-13.41, -3.22, 27.4], [-8.9, -1.47, 28.11], [-13.39, 0.71, 28.83], [-12.09, -3.8, 29.37], [-10.91, -1.6, 29.59], [-3.88, 5.44, 31.05], [-12.85, -4.84, 31.45], [-9.59, -2.23, 31.51], [-12.53, -0.88, 43.35], [-13.41, -3.73, 43.63], [-15.32, 0.4, 43.63], [-11.06, -4.05, 41.57], [-14.87, -0.59, 41.54], [-13.86, -2.75, 41.54], [-12.52, -0.88, 39.5], [-13.38, -3.79, 39.51], [-15.33, 0.45, 39.51], [-11.07, -4.05, 37.52], [-14.86, -0.6, 37.52], [-13.89, -2.72, 37.54], [-12.55, -0.9, 35.58], [-13.45, -3.75, 35.49], [-15.39, 0.46, 35.5], [-11.16, -4.07, 33.53], [-14.76, -0.51, 33.48], [-13.76, -2.62, 33.47], [-16.2, -2.46, 43.35], [-2.39, 1.02, 43.63], [-4.3, 5.15, 43.63], [-14.73, -5.63, 41.57], [-3.85, 4.16, 41.54], [-2.84, 2.0, 41.54], [-16.2, -2.46, 39.5], [-2.36, 0.96, 39.51], [-4.32, 5.2, 39.51], [-14.75, -5.64, 37.51], [-3.86, 4.15, 37.44], [-2.85, 2.02, 37.47], [-16.2, -2.4, 35.59], [-2.4, 1.11, 35.31], [-4.33, 5.27, 35.37], [-14.71, -5.45, 33.44], [-3.94, 4.28, 33.28], [-2.97, 1.98, 33.03], [-5.18, 2.29, 43.35], [-6.06, -0.57, 43.63], [-7.97, 3.57, 43.63], [-3.71, -0.88, 41.57], [-7.52, 2.58, 41.54], [-6.51, 0.41, 41.54], [-5.18, 2.29, 39.5], [-6.03, -0.62, 39.51], [-7.99, 3.62, 39.51], [-3.69, -0.85, 37.45], [-7.48, 2.56, 37.49], [-6.51, 0.45, 37.48], [-5.14, 2.31, 35.35], [-6.05, -0.59, 35.44], [-7.92, 3.63, 35.45], [-3.82, -0.72, 33.43], [-7.63, 2.57, 33.39], [-6.64, 0.41, 33.41], [-8.85, 0.71, 43.35], [-9.73, -2.15, 43.63], [-11.64, 1.98, 43.63], [-7.38, -2.46, 41.57], [-11.19, 1.0, 41.54], [-10.18, -1.17, 41.54], [-8.85, 0.7, 39.5], [-9.71, -2.21, 39.51], [-11.66, 2.03, 39.51], [-7.36, -2.48, 37.49], [-11.19, 0.98, 37.5], [-10.19, -1.12, 37.52], [-8.88, 0.73, 35.48], [-9.71, -2.23, 35.54], [-11.7, 1.95, 35.43], [-7.37, -2.55, 33.6], [-11.29, 0.89, 33.38], [-10.24, -1.18, 33.55]], "relaxed_positions_A": [[-4.53, 4.84, 6.77], [-8.44, 0.31, 7.97], [-7.34, 2.44, 7.68], [-5.87, -2.1, 8.49], [-4.57, -0.1, 9.28], [-6.08, 1.95, 9.79], [-4.31, 3.68, 10.51], [-2.92, -0.75, 11.12], [-7.35, 1.24, 11.88], [-8.82, 3.13, 12.47], [-4.47, -1.28, 13.12], [-5.88, 0.65, 13.78], [-10.28, 2.54, 14.37], [-5.88, 4.5, 15.08], [-7.29, 0.09, 15.73], [-8.82, 2.01, 16.38], [-7.35, 3.96, 17.08], [-5.88, -0.48, 17.68], [-10.34, 1.45, 18.33], [-5.88, 3.37, 18.98], [-4.41, 5.27, 19.58], [-8.82, 0.89, 20.28], [-7.29, 2.81, 20.93], [-5.88, -1.6, 21.59], [-10.28, 0.35, 22.29], [-5.88, 2.25, 22.89], [-4.47, 4.17, 23.54], [-2.94, -0.24, 24.19], [-7.35, 1.66, 24.79], [-8.82, 3.61, 25.49], [-4.35, -0.8, 26.14], [-6.13, 0.93, 26.95], [-10.37, 3.01, 27.38], [-5.76, 4.84, 27.97], [-7.5, 0.39, 29.03], [-8.81, 2.5, 29.23], [-7.25, 4.32, 29.88], [-12.49, 0.62, 31.21], [-10.35, 3.09, 31.05], [-5.84, 3.31, 31.77], [-13.35, -1.5, 6.77], [-2.56, 0.31, 7.97], [-1.46, 2.44, 7.68], [-2.93, 4.23, 8.49], [-16.32, -0.1, 9.28], [-14.89, -4.38, 9.79], [-13.13, -2.66, 10.51], [-14.67, -0.75, 11.12], [-1.47, 1.24, 11.88], [-2.94, 3.13, 12.47], [-16.22, -1.28, 13.12], [-14.69, -5.69, 13.78], [-4.41, 2.54, 14.37], [-14.69, -1.84, 15.08], [-1.41, 0.09, 15.73], [-2.94, 2.01, 16.38], [-16.16, -2.37, 17.08], [-2.94, 5.86, 17.68], [-4.47, 1.45, 18.33], [-14.69, -2.96, 18.98], [-13.22, -1.07, 19.58], [-2.94, 0.89, 20.28], [-1.41, 2.81, 20.93], [-2.94, 4.74, 21.59], [-4.41, 0.35, 22.29], [-14.69, -4.09, 22.89], [-13.28, -2.16, 23.54], [-14.69, -0.24, 24.19], [-1.47, 1.66, 24.79], [-2.94, 3.61, 25.49], [-16.1, -0.8, 26.14], [-14.74, -5.28, 26.78], [-4.43, 2.84, 27.39], [-14.77, -1.29, 28.18], [-1.35, 0.31, 28.85], [-2.86, 2.24, 29.22], [-16.33, -2.08, 29.95], [-6.42, -0.7, 31.22], [-4.19, 1.41, 31.15], [-16.12, -2.4, 32.53], [-7.47, -1.5, 6.77], [-14.32, 0.31, 7.97], [-10.28, -3.89, 7.68], [-11.74, -2.1, 8.49], [-10.44, -0.1, 9.28], [-11.96, 1.95, 9.79], [-7.25, -2.66, 10.51], [-8.8, -0.75, 11.12], [-13.22, 1.24, 11.88], [-11.75, -3.2, 12.47], [-10.34, -1.28, 13.12], [-11.75, 0.65, 13.78], [-13.22, -3.79, 14.37], [-8.82, -1.84, 15.08], [-13.16, 0.09, 15.73], [-11.75, -4.33, 16.38], [-10.28, -2.37, 17.08], [-11.75, -0.48, 17.68], [-13.28, -4.89, 18.33], [-8.82, -2.96, 18.98], [-7.35, -1.07, 19.58], [-14.69, 0.89, 20.28], [-10.22, -3.53, 20.93], [-11.75, -1.6, 21.59], [-16.16, 0.35, 22.29], [-11.75, 2.25, 22.89], [-7.41, -2.16, 23.54], [-8.82, -0.24, 24.19], [-13.22, 1.66, 24.79], [-11.75, -2.73, 25.49], [-10.22, -0.8, 26.14], [-11.87, 0.98, 26.84], [-13.42, -3.21, 27.37], [-8.91, -1.48, 28.13], [-13.4, 0.69, 28.82], [-12.1, -3.81, 29.34], [-10.93, -1.6, 29.58], [-3.92, 5.44, 31.08], [-12.83, -4.9, 31.39], [-9.57, -2.14, 31.51], [-12.52, -0.9, 43.35], [-13.4, -3.76, 43.63], [-15.31, 0.38, 43.63], [-11.05, -4.07, 41.56], [-14.86, -0.61, 41.54], [-13.85, -2.78, 41.54], [-12.51, -0.9, 39.5], [-13.37, -3.81, 39.51], [-15.33, 0.42, 39.51], [-11.06, -4.07, 37.54], [-14.87, -0.63, 37.52], [-13.87, -2.73, 37.55], [-12.54, -0.9, 35.62], [-13.44, -3.74, 35.5], [-15.39, 0.47, 35.51], [-11.16, -4.05, 33.54], [-14.73, -0.5, 33.5], [-13.74, -2.61, 33.47], [-16.19, -2.48, 43.35], [-2.38, 0.99, 43.63], [-4.29, 5.13, 43.63], [-14.72, -5.66, 41.56], [-3.84, 4.14, 41.54], [-2.83, 1.97, 41.54], [-16.19, -2.49, 39.5], [-2.35, 0.94, 39.51], [-4.31, 5.18, 39.51], [-14.75, -5.64, 37.54], [-3.86, 4.13, 37.42], [-2.83, 2.01, 37.49], [-16.2, -2.4, 35.61], [-2.41, 1.14, 35.31], [-4.34, 5.32, 35.39], [-14.71, -5.44, 33.49], [-3.92, 4.26, 33.3], [-2.97, 1.99, 33.01], [-5.17, 2.27, 43.35], [-6.05, -0.59, 43.63], [-7.96, 3.54, 43.63], [-3.7, -0.9, 41.56], [-7.51, 2.56, 41.54], [-6.5, 0.39, 41.54], [-5.17, 2.26, 39.5], [-6.03, -0.65, 39.51], [-7.98, 3.59, 39.51], [-3.69, -0.84, 37.48], [-7.47, 2.54, 37.5], [-6.52, 0.44, 37.49], [-5.15, 2.33, 35.38], [-6.05, -0.63, 35.47], [-7.92, 3.64, 35.47], [-3.79, -0.74, 33.53], [-7.61, 2.55, 33.43], [-6.66, 0.39, 33.44], [-8.85, 0.68, 43.35], [-9.72, -2.18, 43.63], [-11.63, 1.96, 43.63], [-7.37, -2.49, 41.56], [-11.18, 0.97, 41.54], [-10.17, -1.19, 41.54], [-8.84, 0.68, 39.5], [-9.7, -2.23, 39.51], [-11.65, 2.01, 39.51], [-7.36, -2.49, 37.53], [-11.21, 0.98, 37.51], [-10.21, -1.11, 37.53], [-8.87, 0.7, 35.52], [-9.69, -2.25, 35.55], [-11.7, 1.95, 35.42], [-7.36, -2.57, 33.63], [-11.3, 0.9, 33.38], [-10.25, -1.17, 33.58]], "largest_force_eV_per_A": 0.052}, "notes_on_the_results": {"warnings": ["The Fermi level has reached r²SCAN's own conduction band, whose carriers hold it back, so the barriers are less sure. The edges are read just behind the relaxed atoms.", "The joined cell has rearranged, moving an atom of Ag in AgInS₂ by 1.5 Å, and another search could end elsewhere.", "The crystals have begun to react or mix, and the values include that. These atoms have lost at least half of their shortest bonds to their own crystal, and are bonded to the other: 1 Ag of AgInS₂ (from S to Si) and 1 S of AgInS₂ (from Ag to Y)."]}, "run_times": ["structure search with the learned potential PET-MAD and D3 (192 atoms): 289 s on 16 vCPUs (AMD EPYC).", "r²SCAN+rVV10 potentials and edges of a bulk crystal in our DFT code (8 atoms): 7 s on 16 vCPUs (AMD EPYC).", "HSE06 band edges of a bulk crystal in our DFT code (8 atoms): 20 s on 16 vCPUs (AMD EPYC).", "r²SCAN+rVV10 relaxation of a slab in our DFT code, 5 runs (72 to 192 atoms): 53 to 770 s each on 16 vCPUs (AMD EPYC, Intel Xeon).", "r²SCAN+rVV10 single point of a slab in our DFT code, 2 runs (192 atoms): 302 to 617 s each on 60 vCPUs (AMD EPYC, Intel Xeon).", "r²SCAN+rVV10 single point of a slab in our DFT code, 3 runs (72 to 120 atoms): 37 to 192 s each on 16 vCPUs (AMD EPYC)."]}